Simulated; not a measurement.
{"series": "The ideal strength of zinc-blende BAs in tension along [1 0 0], by pressure", "what_changes": "the hydrostatic pressure", "about": "These values are gathered from the members' own records, and the series may have further members that aren't given here. A pair of members is compared in the methods that have both. The methods disagree on it if two put it in opposite orders, each by more than any stated margin, and it's otherwise too close to tell if one is within that margin. Signs are counted likewise. A percentage is null where the mean size is within the margin. Agreement between methods doesn't show that they're right.", "quantities": [{"quantity": "the peak stress, in GPa", "methods_and_checks": [{"for": ["-2 GPa", "4 GPa", "8 GPa"], "about": "The ideal strength is the first peak of the true stress against the engineering strain, along a path that keeps the cell's periodicity and the symmetry that the load leaves. It is an upper bound for a crystal with no defects, and real ones usually fail far below it. Each functional followed its own path in VASP 6.6.1 (a patched build), but any value of HSE06's is an estimate from a single point. Values of this sort haven't been checked against measurements."}, {"for": ["0 GPa"], "about": "The ideal strength is the first peak of the true stress against the engineering strain, along a path that keeps the cell's periodicity and the symmetry that the load leaves. It is an upper bound for a crystal with no defects, and real ones usually fail far below it. Each functional followed its own path in VASP 6.6.1 (a patched build), but any value of HSE06's is an estimate from a single point. On the cases calculated so far, the main method missed its check against published measurements, most of them taken from abstracts or at second hand: the limit in tension should be at least the strength of the best whiskers, nanowires and sheets, and was 2.4 times that at the median of 31 axes. But it was over 10% below in 5, mostly fcc metals along [1 1 0], whose measurements are themselves doubtful. Over all, the order was right in 84% of the pairs whose measurements differ by over 30%."}], "members": [{"member": "-2 GPa", "r2SCAN": 49.4, "PBEsol": 48.1, "RPBE": 42.4, "HSE06": 53.1}, {"member": "0 GPa", "r2SCAN": 52.5, "PBEsol": 50.8, "RPBE": 45.5, "HSE06": 56.2}, {"member": "4 GPa", "r2SCAN": 58.1, "PBEsol": 55.6, "RPBE": 51.1, "HSE06": 60.8}, {"member": "8 GPa", "r2SCAN": 62.9, "PBEsol": 59.7, "RPBE": 55.7, "HSE06": 65.5}], "agreement": {"margin": 0.2, "all methods": {"on_each_member's_sign": {"agree": 4, "disagree": 0}, "on_each_pair's_order": {"agree": 6, "disagree": 0}}, "PBEsol against r2SCAN": {"on_each_member's_sign": {"agree": 4, "disagree": 0}, "on_each_pair's_order": {"agree": 6, "disagree": 0}, "mean_difference": -2.17, "mean_absolute_difference_as_percent_of_the_mean_size": 3.9, "mean_absolute_difference_in_changes_between_members_as_percent_of_their_mean_size": 14.1}, "RPBE against r2SCAN": {"on_each_member's_sign": {"agree": 4, "disagree": 0}, "on_each_pair's_order": {"agree": 6, "disagree": 0}, "mean_difference": -7.05, "mean_absolute_difference_as_percent_of_the_mean_size": 12.7, "mean_absolute_difference_in_changes_between_members_as_percent_of_their_mean_size": 1.3}, "HSE06 against r2SCAN": {"on_each_member's_sign": {"agree": 4, "disagree": 0}, "on_each_pair's_order": {"agree": 6, "disagree": 0}, "mean_difference": 3.18, "mean_absolute_difference_as_percent_of_the_mean_size": 5.7, "mean_absolute_difference_in_changes_between_members_as_percent_of_their_mean_size": 9.3}}}, {"quantity": "the strain at the peak, in per cent", "methods_and_checks": [{"for": ["-2 GPa", "4 GPa", "8 GPa"], "about": "The ideal strength is the first peak of the true stress against the engineering strain, along a path that keeps the cell's periodicity and the symmetry that the load leaves. It is an upper bound for a crystal with no defects, and real ones usually fail far below it. Each functional followed its own path in VASP 6.6.1 (a patched build), but any value of HSE06's is an estimate from a single point. Values of this sort haven't been checked against measurements."}, {"for": ["0 GPa"], "about": "The ideal strength is the first peak of the true stress against the engineering strain, along a path that keeps the cell's periodicity and the symmetry that the load leaves. It is an upper bound for a crystal with no defects, and real ones usually fail far below it. Each functional followed its own path in VASP 6.6.1 (a patched build), but any value of HSE06's is an estimate from a single point. On the cases calculated so far, the main method missed its check against published measurements, most of them taken from abstracts or at second hand: the limit in tension should be at least the strength of the best whiskers, nanowires and sheets, and was 2.4 times that at the median of 31 axes. But it was over 10% below in 5, mostly fcc metals along [1 1 0], whose measurements are themselves doubtful. Over all, the order was right in 84% of the pairs whose measurements differ by over 30%."}], "members": [{"member": "-2 GPa", "r2SCAN": 32.5, "PBEsol": 30.0, "RPBE": 30.0}, {"member": "0 GPa", "r2SCAN": 32.5, "PBEsol": 32.5, "RPBE": 30.0}, {"member": "4 GPa", "r2SCAN": 32.5, "PBEsol": 30.0, "RPBE": 32.5}, {"member": "8 GPa", "r2SCAN": 32.5, "PBEsol": 30.0, "RPBE": 30.0}], "agreement": {"margin": 2.0, "all methods": {"on_each_member's_sign": {"agree": 4, "disagree": 0}, "on_each_pair's_order": {"agree": 0, "disagree": 1, "too_close_to_tell": 5}}, "PBEsol against r2SCAN": {"on_each_member's_sign": {"agree": 4, "disagree": 0}, "on_each_pair's_order": {"agree": 0, "disagree": 0, "too_close_to_tell": 6}, "mean_difference": -1.88, "mean_absolute_difference_as_percent_of_the_mean_size": 5.8, "mean_absolute_difference_in_changes_between_members_as_percent_of_their_mean_size": null}, "RPBE against r2SCAN": {"on_each_member's_sign": {"agree": 4, "disagree": 0}, "on_each_pair's_order": {"agree": 0, "disagree": 0, "too_close_to_tell": 6}, "mean_difference": -1.88, "mean_absolute_difference_as_percent_of_the_mean_size": 5.8, "mean_absolute_difference_in_changes_between_members_as_percent_of_their_mean_size": null}}}]}